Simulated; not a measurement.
{"property": "nucleation of a metal on a surface: a small cluster", "metal": "Mo", "atoms": 2, "substrate": "Si(100)-(2×1), with one H on each dimer atom", "series": ["Mo clusters on Si(100)-(2×1), with one H on each dimer atom, by the number of atoms", "Clusters of 2 atoms on Si(100)-(2×1), with one H on each dimer atom, by the metal", "Clusters of 2 Mo atoms, by the substrate"], "slab": "The slab was cut from the bulk crystal, with 7 atomic layers and an H-capped back. The lowest 2 layers and their H are held. Its cell has 80 atoms. This is the flat monohydride, whereas a wafer that was last cleaned in HF is rougher and richer in H.", "method": "Plane-wave PAW DFT, with a dipole correction, a 2×2 k-mesh shifted off Γ and 0.03 eV of Gaussian smearing, from which the energies are extrapolated to none. r²SCAN+rVV10 (cutoff 510 eV) chose the structures. PBEsol (510 eV) and rev-vdW-DF2 (510 eV) relaxed those again wherever they give a value, with no wider search. All are on r²SCAN+rVV10's lattice. HSE06+D3(BJ) (510 eV) gives single points on r²SCAN+rVV10's structures. In the DFT code each final energy had a search for lower electronic states with collinear spins, which doesn't try every magnetic order. There is no spin–orbit, zero-point or thermal term, and no vibrations were calculated. The free atom is in each method's lowest state, which needn't be the real atom's.", "search": "The learned potentials PET-MAD-S v1.6.0 and PET-OMat-S v1.0.0 (with D3) and a third one relaxed 486 random, grown and altered starts, some of them as deep as the lone adatom, and any that split or came within 4.3 Å of its periodic image was dropped. r²SCAN+rVV10 at 450 eV on a 1×1 k-mesh shifted off Γ began to relax 20 of their low structures, and went on with 10, of which 4 had the full settings. A potential also chose some of the relaxations' steps, but every structure here ends on DFT's own forces (at most 0.06 eV/Å, or 0.08 in the other relaxed methods). The lone adatom was relaxed from a structure that another search had found.", "definitions": "On the learned potentials most of this metal's clusters break bonds of this surface, so flat and heaped ones aren't compared. The energies are of the lowest structure that was met by relaxing clusters onto the surface, and include any reaction, so the binding against free atoms is only a lower bound. A positive binding is a gain.", "known_errors": "This method missed our own marks against measurements. In r²SCAN+rVV10, dimers' binding on metals had a median error of 47% (0.09 eV; always guessing the measured median gives 34%), too strong in 6 of 14, with the right sign in 10 of 11 changes over 0.1 eV. Lone atoms' binding, nearly all on metals, had a median error of 26% (0.53 eV; always guessing the measured median gives 15%), too strong in 21 of 26, with the right sign in 48 of 62 changes over 0.1 eV. Whether the flat cluster of six is the lower gave the observed wetting in 50 of 59 pairs, and wrongly said 'wets' in 9 and 'does not wet' in 0, while guessing that metals alone are wetted gets 50. No nitride, silica or passivated face was among these. A search of twice the effort from another seed, on 5 random pairs of this sort, ended over 0.1 eV lower for 3 of 10 structures and as much higher for 1 (by at most 0.6 eV, or 4% of that one's binding against free atoms).", "doubts": ["Some of these results are doubtful; see the notes after them."], "energies_eV": {"binding per atom, against lone adatoms": {"r²SCAN+rVV10": 0.11, "PBEsol": 0.17, "rev-vdW-DF2": 0.2, "HSE06+D3(BJ)": 0.01}, "energy per atom over the bulk metal": {"r²SCAN+rVV10": 2.46, "PBEsol": 2.08, "rev-vdW-DF2": 2.42}, "binding per atom, against free atoms": {"r²SCAN+rVV10": 3.53, "PBEsol": 5.04, "rev-vdW-DF2": 4.34, "HSE06+D3(BJ)": 3.47}}, "agreement_on_the_sign": {"binding per atom, against lone adatoms": "too close to tell, as a value is within 0.04 eV of zero"}, "structures_in_r²SCAN+rVV10": {"surface_cell_ang": [[10.87, 0.0], [0.0, 10.87]], "lowest": {"shape": "a line", "distances_between_neighbours_ang": [3.2], "each_atom's_nearest_in_the_slab_ang": ["Si 2.37, Si 2.43, Si 2.46, Si 2.46, Si 2.51, Si 2.57", "Si 2.39, Si 2.49, Si 2.49, Si 2.53, Si 2.62, Si 2.74"], "heights_over_the_clean_slab's_highest_atom_but_H_ang": [-1.27, -1.16], "slab_bonds_parted": {"Si–Si": 1}, "largest_move_of_a_slab_atom_but_H_ang": 0.96, "atoms'_Hirshfeld_moments_muB": [0.0, 0.0], "moment_of_the_cell_muB": 0.0, "highest_filled_and_lowest_empty_level_on_the_mesh_from_the_vacuum_eV": [-4.34, -3.86], "binding_within_the_cluster_lifted_off_and_frozen_eV": 0.89, "binding_of_that_frozen_cluster_to_the_slab_eV": 6.17, "distance_to_its_periodic_image_ang": 8.9, "atoms_from_its_middle_ang": ["Mo 1.13 -1.13 -0.06", "Mo -1.13 1.13 0.06"], "nearest_slab_atoms_ang": ["Si 2.41 -2.41 1.48", "Si -0.17 -0.21 1.78", "Si -0.05 -2.74 -1.50", "Si 2.70 0.09 -1.51", "Si -2.77 -0.07 -1.37", "Si 0.13 2.70 -1.41", "Si 1.40 1.36 0.10", "Si -1.42 -1.47 0.04", "Si -1.30 1.30 -2.68", "Si 1.36 -1.36 -2.83", "Si 3.97 -1.34 0.08", "Si 1.33 -4.00 0.09", "Si -1.34 4.04 0.03", "Si -4.11 1.34 0.05", "Si -3.12 3.10 1.29"]}}, "states_in_HSE06+D3(BJ)": {"lowest": {"moment_of_the_cell_muB": 0.0, "highest_filled_and_lowest_empty_level_on_the_mesh_from_the_vacuum_eV": [-4.45, -3.66]}, "clean slab": {"band_edges_from_the_vacuum_on_a_2x2_mesh_through_Gamma_eV": [-5.43, -3.59]}}, "lone_adatom": {"binding_against_the_free_atom_eV": {"r²SCAN+rVV10": 3.42, "PBEsol": 4.87, "rev-vdW-DF2": 4.13, "HSE06+D3(BJ)": 3.46}, "in_r²SCAN+rVV10": {"each_atom's_nearest_in_the_slab_ang": ["Si 2.34, Si 2.34, Si 2.37, Si 2.37"], "heights_over_the_clean_slab's_highest_atom_but_H_ang": [-1.39], "slab_bonds_parted": {"Si–Si": 1}, "largest_move_of_a_slab_atom_but_H_ang": 0.57, "atoms'_Hirshfeld_moments_muB": [0.0], "moment_of_the_cell_muB": 0.0, "highest_filled_and_lowest_empty_level_on_the_mesh_from_the_vacuum_eV": [-4.47, -3.83]}}, "free_atom's_unpaired_electrons": {"r²SCAN+rVV10": 6.0, "PBEsol": 6.0, "rev-vdW-DF2": 6.0, "HSE06+D3(BJ)": 6.0}, "bulk_metal_cohesive_energy_eV": {"r²SCAN+rVV10": 5.99, "PBEsol": 7.12, "rev-vdW-DF2": 6.76}, "clean_slab_in_r²SCAN+rVV10": {"band_edges_from_the_vacuum_on_a_2x2_mesh_through_Gamma_eV": [-5.19, -3.77]}, "notes_on_the_results": {"doubts": ["The lone adatom lies 1.4 Å below the slab's highest atom but H, and so in the surface or a hollow of it.", "An atom of the lowest cluster lies 1.3 Å below the slab's highest atom but H, and so in the surface or a hollow of it.", "The cluster that the energies use lies wholly beneath the slab's top layer, so they say nothing of how the metal binds to this surface or wets it.", "On the learned potentials, bonds of the slab parted under 100% of the clusters of four that were let down on it. Such structures are many, so a lower one may well have been missed, for the lone adatom too."]}, "run_times": ["relaxations with a learned potential, and not DFT, 3 runs (81 to 82 atoms): 9 to 14 s each on one shared H100.", "search for a cluster's structures on the learned potential PET-MAD-S v1.6.0, 2 runs (81 to 82 atoms): 419 to 879 s each on 8 vCPUs (AMD EPYC).", "search for a cluster's structures on the learned potential PET-OMat-S v1.0.0, 2 runs (81 to 82 atoms): 196 to 755 s each on 8 vCPUs (AMD EPYC, Intel Xeon).", "r²SCAN+rVV10 points of a first look at a cluster, in the DFT code, 12 runs (81 to 82 atoms): 74 to 264 s each on 8 vCPUs (AMD EPYC).", "r²SCAN+rVV10 points of a first look at a cluster (first steps chosen on PET-MAD-S v1.6.0, corrected to them), in the DFT code, 4 runs (81 to 82 atoms): 121 to 235 s each on 8 vCPUs (AMD EPYC).", "r²SCAN+rVV10 points of a first look at a cluster (first steps chosen on PET-OMat-S v1.0.0, corrected to them), in the DFT code, 4 runs (81 to 82 atoms): 145 to 195 s each on 8 vCPUs (AMD EPYC).", "r²SCAN+rVV10 points that relax a cluster (first steps chosen on PET-OMat-S v1.0.0, corrected to them), in the DFT code, 3 runs (81 to 82 atoms): 70 to 247 s each on 8 vCPUs (AMD EPYC, Intel Xeon).", "r²SCAN+rVV10 points that relax a cluster (first steps chosen on PET-MAD-S v1.6.0, corrected to them), in the DFT code, 3 runs (81 to 82 atoms): 56 to 367 s each on 8 vCPUs (AMD EPYC, Intel Xeon).", "r²SCAN+rVV10 points that relax a cluster, in the DFT code, 2 runs (82 atoms): 152 to 389 s each on 8 vCPUs (AMD EPYC).", "r²SCAN+rVV10 points that relax a cluster, with the search for lower states (first steps chosen on PET-OMat-S v1.0.0, corrected to them), in the DFT code, 3 runs (81 to 82 atoms): 148 to 319 s each on 16 vCPUs (AMD EPYC).", "r²SCAN+rVV10 points that relax a cluster, with the search for lower states (first steps chosen on PET-MAD-S v1.6.0, corrected to them), in the DFT code, 2 runs (81 to 82 atoms): 455 to 812 s each on 16 vCPUs (AMD EPYC).", "search for a cluster's structures at the lone adatom's depth, on the learned potential PET-MAD-S v1.6.0, 3 runs (82 atoms): 117 to 151 s each on 16 vCPUs (AMD EPYC).", "search for a cluster's structures at the lone adatom's depth, on the learned potential PET-OMat-S v1.0.0, 3 runs (82 atoms): 71 to 94 s each on 16 vCPUs (AMD EPYC, Intel Xeon).", "r²SCAN+rVV10 points of a first look at a cluster (first steps chosen on PET-MAD-S v1.6.0, corrected to them), in the DFT code, 4 runs (82 atoms): 21 to 24 s each on one H100.", "r²SCAN+rVV10 points of a first look at a cluster (first steps chosen on PET-OMat-S v1.0.0, corrected to them), in the DFT code, 4 runs (82 atoms): 19 to 22 s each on one H100.", "r²SCAN+rVV10 points that relax a cluster (first steps chosen on PET-OMat-S v1.0.0, corrected to them), in the DFT code (82 atoms): 22 s on one H100.", "r²SCAN+rVV10 points that relax a cluster (first steps chosen on PET-MAD-S v1.6.0, corrected to them), in the DFT code, 3 runs (82 atoms): 20 to 23 s each on one H100.", "r²SCAN+rVV10 points that relax a cluster, with the search for lower states (first steps chosen on PET-MAD-S v1.6.0, corrected to them), in the DFT code (82 atoms): 29 s on one H100.", "PBEsol points that relax a cluster, with the search for lower states (first steps chosen on PET-MAD-S v1.6.0, corrected to them), in the DFT code (82 atoms): 24 s on one H100.", "rev-vdW-DF2 points that relax a cluster, with the search for lower states (first steps chosen on PET-MAD-S v1.6.0, corrected to them), in the DFT code (82 atoms): 24 s on one H100.", "HSE06+D3(BJ) single point of a cluster on its slab, with the search for lower states, in the DFT code, 3 runs (81 to 82 atoms): 34 to 71 s each on one H100.", "r²SCAN+rVV10 single points of a cluster lifted off its slab, with the search for lower states, in the DFT code (2 atoms): 11 s on one H100.", "r²SCAN+rVV10 relaxation of a clean slab (80 atoms): 55 s on 16 vCPUs (AMD EPYC).", "test of whether clusters break a slab's bonds, on the learned potential PET-MAD-S v1.6.0 (84 atoms): 354 s on 4 vCPUs (AMD EPYC).", "test of whether clusters break a slab's bonds, on the learned potential PET-OMat-S v1.0.0 (84 atoms): 290 s on 4 vCPUs (AMD EPYC).", "drawing of a cluster's random starts, 5 runs (81 to 83 atoms): 1 to 3 s each on 4 vCPUs (AMD EPYC).", "PBEsol relaxation of a clean slab, 2 runs (80 atoms): 13 to 35 s each on 16 vCPUs (AMD EPYC).", "PBEsol points that relax a cluster, with the search for lower states (first steps chosen on PET-MAD-S v1.6.0, corrected to them), in the DFT code (81 atoms): 106 s on 16 vCPUs (Intel Xeon).", "rev-vdW-DF2 relaxation of a clean slab, 2 runs (80 atoms): 22 to 52 s each on 16 vCPUs (AMD EPYC).", "rev-vdW-DF2 points that relax a cluster, with the search for lower states (first steps chosen on PET-MAD-S v1.6.0, corrected to them), in the DFT code (81 atoms): 139 s on 16 vCPUs (Intel Xeon).", "r²SCAN+rVV10 points that relax a cluster, with the search for lower states, in the DFT code (81 atoms): 14 s on one H100.", "PBEsol points that relax a cluster, with the search for lower states, in the DFT code (81 atoms): 13 s on one H100.", "rev-vdW-DF2 points that relax a cluster, with the search for lower states, in the DFT code (81 atoms): 20 s on one H100.", "r²SCAN+rVV10 single point of a clean slab, with the search for lower states, in the DFT code (80 atoms): 62 s on 16 vCPUs (AMD EPYC).", "r²SCAN+rVV10 states of a free atom in the DFT code (1 atoms): 32 s on 8 vCPUs (AMD EPYC).", "r²SCAN+rVV10 relaxation of a bulk metal in the DFT code (1 atoms): 11 s on 8 vCPUs (AMD EPYC).", "r²SCAN+rVV10 single point of a clean slab, for its band edges, in the DFT code (80 atoms): 10 s on one H200.", "PBEsol single point of a clean slab, with the search for lower states, in the DFT code (80 atoms): 42 s on 16 vCPUs (AMD EPYC).", "PBEsol states of a free atom in the DFT code (1 atoms): 13 s on 8 vCPUs (AMD EPYC).", "PBEsol relaxation of a bulk metal in the DFT code (1 atoms): 8 s on 8 vCPUs (AMD EPYC).", "rev-vdW-DF2 single point of a clean slab, with the search for lower states, in the DFT code (80 atoms): 49 s on 16 vCPUs (AMD EPYC).", "rev-vdW-DF2 states of a free atom in the DFT code (1 atoms): 24 s on 8 vCPUs (AMD EPYC).", "rev-vdW-DF2 relaxation of a bulk metal in the DFT code (1 atoms): 8 s on 8 vCPUs (AMD EPYC).", "HSE06+D3(BJ) single point of a clean slab, with the search for lower states, in the DFT code (80 atoms): 26 s on one H200.", "HSE06+D3(BJ) states of a free atom in the DFT code (1 atoms): 25 s on 8 vCPUs (AMD EPYC).", "HSE06+D3(BJ) single point of a clean slab, for its band edges, in the DFT code (80 atoms): 11 s on one H100."]}